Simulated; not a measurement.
{"material": "amorphous Si₆₉Y₃₁ oxynitride with 18% N", "family": "silicate, aluminate and oxynitride glasses", "design": {"Al": 0, "Mg": 0, "Sr": 0, "La": 0, "Y": 31, "Sc": 0, "Ta": 0, "Ti": 0, "nitrogen": 18}, "nominal_atomic_percent": {"Si": 25.62, "Y": 11.51, "O": 51.55, "N": 11.31}, "method": "One small cell of this glass, which a learned potential quenched from the melt. r²SCAN in the DFT code relaxed the atoms without spin, in a cell whose volume the potential had set, and HSE06 was run on the result. A gap lies between a cell's highest filled and lowest empty levels at Γ, so tail and defect states count. The formation energy is from the elements' crystals and O₂ and N₂ molecules, with no correction. The quench is many orders of magnitude faster than any real melt's, and the glass has no hydrogen or pores, so a deposited film may be denser or lighter. This composition may crystallise, unmix or lose nitrogen when it is really melted.", "check_against_measurements": "None of these values has been checked against measurements.", "atoms_in_the_cell": {"N": 9, "O": 40, "Si": 20, "Y": 9}, "shows_crystalline_order": false, "formation_energy_ev_per_atom": -2.806, "r2scan_gap_ev": 3.731, "hse06_gap_ev": 4.639, "relaxation": {"converged": true, "steps": 7, "energy_change_ev": -0.104, "largest_force_left_ev_per_angstrom": 0.033}, "structure_from_the_learned_potential": {"cubic_cell_side_angstrom": 10.164, "positions_angstrom": {"N": [[5.991, 3.425, 4.862], [6.982, 2.5, 9.891], [6.053, 0.982, 4.707], [2.341, 0.346, 6.757], [9.363, 1.882, 8.249], [3.077, 7.06, 3.442], [4.972, 8.384, 9.382], [9.229, 4.714, 8.454], [5.593, 0.319, 0.88]], "O": [[9.037, 3.617, 5.971], [3.902, 6.972, 6.23], [0.094, 6.041, 5.702], [6.059, 2.662, 2.175], [5.98, 8.808, 3.306], [1.172, 3.573, 6.894], [3.577, 3.114, 0.523], [6.744, 8.676, 5.85], [8.18, 1.155, 1.856], [8.428, 9.562, 4.187], [2.168, 4.955, 2.03], [10.119, 9.446, 6.821], [4.232, 2.235, 6.447], [2.401, 7.562, 8.431], [1.285, 2.345, 2.205], [8.13, 7.164, 7.594], [3.006, 4.884, 5.157], [0.317, 4.145, 3.783], [10.061, 9.337, 0.526], [9.924, 4.289, 1.129], [10.161, 6.651, 0.029], [1.236, 8.605, 4.849], [1.495, 4.542, 9.395], [6.788, 5.271, 6.691], [7.141, 0.065, 8.774], [0.452, 7.731, 2.512], [8.158, 7.647, 1.412], [8.054, 5.367, 4.385], [2.925, 7.341, 0.823], [3.87, 4.537, 8.532], [6.672, 5.744, 9.178], [2.136, 9.713, 2.691], [5.461, 5.982, 4.443], [0.707, 1.053, 4.753], [4.797, 5.8, 1.599], [6.86, 2.179, 7.22], [4.679, 0.652, 8.337], [2.51, 2.123, 8.63], [3.868, 2.124, 3.482], [2.625, 9.774, 9.949]], "Si": [[5.481, 2.285, 3.657], [9.519, 4.805, 4.96], [10.16, 5.066, 9.873], [5.598, 10.008, 9.408], [1.816, 8.256, 3.324], [0.907, 3.922, 2.235], [6.588, 4.978, 5.066], [6.774, 9.582, 4.459], [9.715, 7.839, 1.083], [3.211, 8.26, 9.634], [3.437, 1.259, 7.541], [3.857, 6.238, 4.774], [3.245, 6.195, 1.934], [2.837, 3.582, 9.325], [1.115, 10.005, 5.777], [7.674, 1.682, 8.573], [5.867, 2.133, 5.995], [6.817, 1.549, 1.121], [7.825, 5.635, 8.039], [9.782, 3.324, 7.429]], "Y": [[2.242, 2.762, 4.994], [2.172, 5.757, 7.194], [5.75, 7.462, 7.37], [3.257, 1.073, 1.524], [6.069, 7.902, 1.444], [8.994, 7.961, 5.738], [9.926, 0.42, 2.733], [0.681, 0.113, 8.761], [5.542, 4.225, 0.112]]}}, "structure_relaxed_by_dft": {"cubic_cell_side_angstrom": 10.164, "positions_angstrom": {"N": [[5.981, 3.44, 4.871], [7.002, 2.503, 9.9], [6.088, 1.002, 4.715], [2.337, 0.366, 6.763], [9.363, 1.868, 8.227], [3.079, 7.044, 3.437], [4.962, 8.392, 9.356], [9.229, 4.708, 8.439], [5.59, 0.32, 0.881]], "O": [[9.018, 3.617, 5.963], [3.851, 6.998, 6.223], [0.083, 6.042, 5.705], [6.084, 2.657, 2.184], [5.944, 8.836, 3.313], [1.166, 3.58, 6.875], [3.606, 3.108, 0.501], [6.719, 8.686, 5.856], [8.169, 1.095, 1.858], [8.406, 9.532, 4.181], [2.147, 4.969, 1.987], [10.137, 9.441, 6.798], [4.236, 2.239, 6.457], [2.359, 7.564, 8.45], [1.293, 2.356, 2.218], [8.111, 7.175, 7.598], [3.023, 4.871, 5.154], [0.305, 4.167, 3.778], [10.07, 9.31, 0.503], [9.898, 4.259, 1.127], [10.163, 6.62, 0.047], [1.256, 8.604, 4.832], [1.487, 4.515, 9.409], [6.791, 5.259, 6.715], [7.144, 0.066, 8.785], [0.448, 7.74, 2.521], [8.165, 7.662, 1.414], [8.043, 5.39, 4.404], [2.924, 7.368, 0.825], [3.843, 4.561, 8.523], [6.682, 5.748, 9.186], [2.152, 9.697, 2.663], [5.468, 6.013, 4.492], [0.736, 1.032, 4.737], [4.787, 5.796, 1.591], [6.858, 2.193, 7.237], [4.705, 0.68, 8.335], [2.512, 2.13, 8.625], [3.894, 2.119, 3.486], [2.644, 9.793, 9.931]], "Si": [[5.507, 2.297, 3.664], [9.505, 4.812, 4.96], [10.152, 5.038, 9.874], [5.597, 10.009, 9.411], [1.833, 8.255, 3.311], [0.892, 3.93, 2.234], [6.585, 4.982, 5.093], [6.758, 9.585, 4.466], [9.723, 7.827, 1.081], [3.207, 8.274, 9.62], [3.446, 1.263, 7.555], [3.853, 6.234, 4.784], [3.243, 6.202, 1.914], [2.843, 3.58, 9.322], [1.14, 9.993, 5.765], [7.675, 1.671, 8.579], [5.878, 2.146, 6.007], [6.821, 1.548, 1.129], [7.826, 5.648, 8.045], [9.783, 3.311, 7.411]], "Y": [[2.275, 2.718, 5.011], [2.155, 5.757, 7.189], [5.734, 7.477, 7.366], [3.284, 1.063, 1.53], [6.08, 7.933, 1.461], [8.972, 7.965, 5.733], [9.9, 0.379, 2.75], [0.677, 0.083, 8.751], [5.559, 4.226, 0.11]]}}, "run_times": ["a learned potential's quench at 7 K/ps in LAMMPS, 4 melts to a run, 4 runs (399 to 401 atoms): 2,816 to 3,770 s each on 4 vCPUs (AMD EPYC, Intel Xeon).", "a learned potential's quench of 6 small cells in LAMMPS (78 atoms): 226 s on 4 vCPUs (AMD EPYC).", "r²SCAN relaxation, 6 runs (78 to 81 atoms): 21 to 67 s each on 16 vCPUs (AMD EPYC, Intel Xeon).", "r²SCAN single point, 6 runs (78 to 81 atoms): 6 to 10 s each on 16 vCPUs (Intel Xeon).", "HSE06 single point, 6 runs (78 to 81 atoms): 12 to 49 s each on 16 vCPUs (AMD EPYC, Intel Xeon)."]}